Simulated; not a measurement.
{"formula": "Y2PtAu", "space_group": "Pmc2_1", "property": "orbital make-up of the electronic states", "method": {"name": "r²SCAN, with Löwdin's projections of the states", "program": "our DFT code", "known_error": "In our tests on 61 crystals, our DFT code and VASP agreed within 0.05 eV on a centre and 1 point on a share nine times in ten, but another choice of orbitals often changes a share by 10 to 60% of itself, and typically moves a centre by 0.1 eV, or by 0.3 for an early metal's d and 0.7 for a metal's p."}, "notes": ["Our DFT code projects the states on free atoms' orbitals, made orthogonal by Löwdin's method, and our own script averages over energy, so counts and shares are approximate.", "A shell's centre is the mean energy of the middle 80% of its filled states, over all its element's atoms, and its marks are the means around their 10% and 90% points. Its count includes its share of the bonds, so a formally empty shell has one too.", "Energies are from the Fermi level, and states are counted down to −12 eV, or −17 for Y 4d. A shell may have gaps between its marks, so its centre is a mean and needn't be a level. Weight in a distant band can pull a mark far out, and the centre too.", "Densities of states are of both spins, and are converged to about 5%, except beside narrow peaks and in dips. Those at the Fermi level are averaged over about 0.1 eV, so beside a steep edge they take in its tail.", "The rest of the states lies in shells that aren't named, such as most elements' outer s, or in no orbital, as between the atoms. Most metals' empty p shells aren't projected on, so their neighbours' counts and shares take in part of that weight.", "The d shell of Y is wide enough to take in part of the neighbours' states, so its weight in the filled states and at the Fermi level can be too high.", "These states are calculated without spin–orbit coupling, which would split Au 5d and Pt 5d."], "values": {"filled_shells": {"Y 4d": {"electrons_per_atom": 2.0, "centre_eV": -2.57, "lower_mark_eV": -5.7, "upper_mark_eV": -0.3}, "Pt 5d": {"electrons_per_atom": 9.0, "centre_eV": -3.34, "lower_mark_eV": -4.7, "upper_mark_eV": -2.6}, "Au 5d": {"electrons_per_atom": 9.5, "centre_eV": -5.4, "lower_mark_eV": -5.9, "upper_mark_eV": -4.0}}, "states_at_the_fermi_level_per_eV_per_atom": 0.56, "mean_states_per_eV_per_atom_in_ranges_from_the_fermi_level": {"−1.5 to 0 eV": 0.46, "−0.3 to 0 eV": 0.55, "0 to 0.3 eV": 0.64, "0 to 1.5 eV": 0.7}, "shares_at_the_fermi_level_percent": {"Y 4d": 66, "Pt 5d": 4, "Au 5d": 2, "the rest": 28}, "states_at_the_fermi_level_per_eV_per_atom_of_its_element": {"Y 4d": 0.74, "Pt 5d": 0.1, "Au 5d": 0.045}}, "structure": {"cell": {"a": 4.591, "b": 5.603, "c": 7.129}, "sites": [["Y", "2a", 0, 0.1163, 0], ["Y", "2b", 0.5, 0.4003, 0.3687], ["Pt", "2a", 0, 0.4005, 0.6419], ["Au", "2b", 0.5, 0.0937, 0.723]], "relaxed_in": "r²SCAN", "starting_structure": "a guess, made by putting other elements into another crystal's structure, and relaxing or resizing it with learned potentials"}, "ground_state": {"method": "r²SCAN", "program": "our DFT code", "energy_above_hull_meV_per_atom": 0, "magnetic_order": "none"}, "notes_on_the_results": {"notes": ["Within 1.5 eV of the Fermi level the density of states, per eV and atom and averaged over about 0.1 eV, is highest (1.17) at the upper end of that range. Within 1.5 eV of the Fermi level it is lowest (0.32) at the lower end of that range."]}, "run_times": {"this_property": ["Our DFT code, r²SCAN single point with density of states (8 atoms, 280 k-points, 1,512-point k-mesh for the density of states): 43 s on 16 vCPUs (AMD EPYC)."]}}